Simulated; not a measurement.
{"material": "Cmc2₁ Bi₂SiO₅(100) on P2/c GdTaO₄(001)", "family": "junctions of semiconductors and insulators", "design": {"substrate": "GdTaO4", "film": "Bi2SiO5", "fit": 1}, "method": "One abrupt interface between two stoichiometric slabs in vacuum, at 0 K, with the film strained to the substrate. Indices are on the axes of each space group's standard setting. Each crystal was relaxed beforehand in r²SCAN+rVV10 in VASP. The learned potential PET-MAD ranked its faces and endings, and with D3 chose the arrangement, and but for magnetic metals and some other magnets set the film's thinning and inner displacements and each slab's far face, which DFT holds as they are. r²SCAN+rVV10 in our DFT code (PAW, 480 eV, dipole correction) relaxed up to 6 Å on each side of the interface, and the same atoms of each slab alone, for up to three pairs of endings. The values are those of the pair with the highest work of separation less the cost of its two cuts, which is the potential's less what the bare slabs gain in DFT. That pair's bare film is then compared, by its shape, with a table, made once beforehand, of the substrates that this library's calculations relaxed for the same cut of its face. Here the most like of them lies clearly above the lowest in a cell that tiles this one, of those with no more paired anions. So the film is also started from that lowest slab, strained to fit, and relaxed and run in the same way as the search's. It ends 0.19 J/m² lower, so the work of separation, the film's bare levels and the dipole are that film's. The field that carries the film's band edges to the interface in the joined cell is still fitted with the search's own film. Band edges are those of the unstrained bulk crystals in HSE06, plus any spin–orbit shift, lined up by the atoms' potentials in each slab's middle, and followed to the interface along any field there. The spin–orbit shifts of Bi₂SiO₅ are HSE06's own, on that build. They're how far the whole zone's edges move, against the mean potential, when the coupling is turned on. The spin–orbit shifts of GdTaO₄ are from r²SCAN in VASP.", "check_against_measurements": {"summary": "The valence offsets were compared with published measurements on 103 pairs, whatever face was measured, and the conduction offsets on 40, many of them derived from measured gaps. They were 0.91 and 0.93 eV off (root mean square). Half of the valence offsets were within 0.38 eV, but 19 missed by over 1 eV, and the worst by 3.9 eV. Sorted afterwards, those with a face that is said to be made neutral by a partly filled plane, or with a warning of a field, did no better than predicting no change, and those with a gap of over 6 eV were about 1.2 eV off. The work and the dipole are unchecked. About a fifth of the library was added after this comparison: most of its magnets, ordered alloys and semimetals, every crystal of over 24 atoms, and those with Pr, Nd or a noble gas.", "properties": {"valence offset": {"bar": "missed, with a mean error in a change of 0.92 eV, against a bar of 0.35 and 1.76 for predicting no change", "least_change_taken_as_resolved": "0.95 eV"}, "conduction offset": {"bar": "missed, with a mean error in a change of 0.70 eV, against a bar of 0.35 and 1.42 for predicting no change", "least_change_taken_as_resolved": "0.95 eV"}}}, "known_limit": "Where our DFT code holds a lanthanide's 4f shell in the core, it uses pslibrary's PAW files with an added f projector. That projector was set by agreement with VASP, so a repeat in VASP isn't wholly independent. Our DFT code often warns that a k-mesh, which is shifted off Γ, lacks the crystal's symmetry. For 107 bulk crystals with that warning, the HSE06 gaps were within 0.1 eV of VASP's. Its effect on the slabs is untested.", "warnings": ["The 4f electrons of Gd are held in the core, as for a trivalent atom, by pslibrary's PAW files with an added f projector that was set by agreement with VASP.", "Nothing tests how far the two crystals would react in time, or whether this interface could be grown. Other faces, endings or oxygen contents can give very different values."], "caution": "Some of these results are doubtful; see the notes after them.", "substrate": {"formula": "GdTaO4", "space_group": "P2/c", "lattice_lengths_A": [5.141, 5.462, 5.326], "face": "(001)", "cells_in_the_ending": 1, "outer_planes_before_relaxing": "O, O at 0.5 Å, GdTa at 1.3 Å, O at 2.1 Å (the cut goes through a plane of O₂, and leaves it partly filled, with O)", "on_the_relaxed_bare_face": "each element's outermost atom lies at a depth of 0.0 Å for O, 1.1 Å for Gd and 1.1 Å for Ta", "hse06_gap_eV": 5.6, "r2scan_rvv10_gap_without_spin_orbit_coupling_eV": 4.54, "spin_orbit_coupling_included": true, "bare_ionisation_energy_eV": 8.46, "bare_electron_affinity_eV": 2.86}, "film": {"formula": "Bi2SiO5", "space_group": "Cmc2_1", "lattice_lengths_A": [15.134, 5.467, 5.31], "face": "(100)", "cells_in_the_ending": 1, "outer_planes_before_relaxing": "O₂, Bi₂ at 1.3 Å, O₂ at 2.4 Å (the cut goes through a plane of O₄, and leaves it partly filled, with O₂)", "on_the_relaxed_bare_face": "each element's outermost atom lies at a depth of 0.0 Å for O, 0.4 Å for Bi and 3.7 Å for Si", "note": "The lattice lengths are the unstrained crystal's, and the bare levels the strained film's.", "hse06_gap_eV": 3.65, "r2scan_rvv10_gap_without_spin_orbit_coupling_eV": 3.26, "spin_orbit_coupling_included": true, "bare_ionisation_energy_eV": null, "bare_electron_affinity_eV": null}, "fit": "1 cell of Bi₂SiO₅(100) on 1 of GdTaO₄(001), with [001] along [100], in 28.1 Å² and 90 atoms; the film is strained by −0.1% and −3.2% in the plane and +1.2% along its normal", "values": {"valence_offset_eV": 0.25, "conduction_offset_eV": -1.7, "work_of_separation_J_per_m2": 1.85, "shortest_distance_across_A": 2.16, "interface_dipole_eV": null, "alignment": "straddling (type I), with the lower conduction edge in Bi₂SiO₅ and the higher valence edge in Bi₂SiO₅"}, "standard_errors": {}, "definitions": {"valence_offset_eV": "The film's valence edge less the substrate's.", "conduction_offset_eV": "The film's conduction edge less the substrate's.", "work_of_separation_J_per_m2": "The energy to part the interface into two relaxed slabs, with the film still strained.", "shortest_distance_across_A": "The shortest distance between an atom of the substrate and one of the film.", "interface_dipole_eV": "How far joining raises the film's levels against the substrate's, from where a common vacuum level puts them."}, "search": ["the learned potential PET-MAD, with D3's dispersion, relaxed 32 placings, and has a work of separation of 2.01 J/m² for this one, against its own bare slabs", "GdTaO₄ ends, before relaxing and in one cell of its face, in O, O at 0.5 Å, GdTa at 1.3 Å, O at 2.1 Å (the cut goes through a plane of O₂, and leaves it partly filled, with O)", "Bi₂SiO₅ ends, before relaxing and in one cell of its face, in O₂, Bi₂ at 1.3 Å, O₂ at 2.4 Å (the cut goes through a plane of O₄, and leaves it partly filled, with O₂)", "the potential has no spin, and was given Y in place of Gd"], "other_endings": [], "bonding": "shortest distance across 2.16 Å (Bi–O, the film's atom first); contacts within 1.17 times their covalent radii and 0.7 Å of both atoms' shortest: Bi–O 7.1 per nm² at 2.16–2.27 Å, O–Ta 3.6 per nm² at 2.26 Å, O–Gd 7.1 per nm² at 2.34–2.39 Å", "structure": {"cell_A": [[5.141, 0.0, 0.0], [0.0, 5.462, 0.0], [0.0, 0.0, 56.0]], "symbols": "O O Gd Ta O O O O Gd Ta O O O O Gd Ta O O O O Gd Ta O O O O Gd Ta O O O O Gd Ta O O O O Gd Ta O O O O Bi Bi O O Si Si O O O O Bi Bi O O O O Bi Bi O O Si Si O O O O Bi Bi O O O O Bi Bi O O Si Si O O O O Bi Bi O O", "substrate_atoms": 42, "positions_from_the_learned_potential_A": [[0.25, 2.74, 7.48], [3.38, 5.14, 7.66], [1.88, 1.29, 8.58], [4.48, 3.94, 8.53], [0.67, 5.08, 9.27], [3.16, 2.97, 9.62], [0.49, 2.45, 10.08], [3.1, 0.41, 10.35], [1.69, 4.16, 11.16], [4.28, 1.62, 11.17], [0.29, 0.4, 11.97], [2.93, 2.41, 12.38], [0.17, 3.02, 12.59], [2.78, 5.01, 13.01], [1.39, 1.28, 13.79], [3.96, 3.79, 13.79], [0.0, 5.01, 14.58], [2.63, 3.07, 15.07], [4.99, 2.39, 15.16], [2.47, 0.46, 15.66], [1.08, 4.18, 16.44], [3.65, 1.68, 16.44], [4.84, 0.46, 17.22], [2.32, 2.39, 17.72], [4.68, 3.07, 17.8], [2.16, 5.01, 18.3], [0.77, 1.28, 19.08], [3.34, 3.79, 19.08], [4.53, 5.01, 19.87], [2.01, 3.06, 20.34], [4.37, 2.38, 20.45], [1.87, 0.45, 20.89], [0.49, 4.19, 21.7], [3.05, 1.64, 21.7], [4.24, 0.43, 22.51], [1.71, 2.42, 22.92], [4.1, 3.05, 23.09], [1.63, 5.1, 23.48], [0.19, 1.31, 24.29], [2.72, 3.8, 24.32], [3.74, 5.05, 25.28], [1.23, 3.3, 25.34], [3.56, 2.53, 48.52], [0.99, 1.25, 48.52], [0.25, 2.92, 47.61], [2.82, 0.86, 47.61], [2.17, 2.45, 46.1], [4.74, 1.33, 46.1], [5.06, 0.15, 45.06], [2.49, 3.63, 45.06], [1.37, 4.86, 45.33], [3.94, 4.39, 45.33], [4.99, 0.64, 43.53], [2.42, 3.14, 43.52], [2.59, 0.66, 42.52], [0.02, 3.11, 42.52], [1.24, 1.85, 41.22], [3.81, 1.92, 41.22], [3.81, 4.66, 41.21], [1.24, 4.58, 41.21], [0.02, 0.38, 39.9], [2.59, 3.39, 39.91], [2.3, 0.1, 38.78], [4.87, 3.67, 38.79], [5.0, 2.89, 37.39], [2.43, 0.88, 37.38], [1.29, 2.08, 37.39], [3.86, 1.69, 37.39], [4.87, 3.67, 35.99], [2.3, 0.1, 35.98], [2.59, 3.39, 34.87], [0.02, 0.38, 34.87], [1.24, 4.58, 33.56], [3.81, 4.66, 33.56], [3.81, 1.93, 33.55], [1.24, 1.85, 33.55], [0.02, 3.11, 32.25], [2.59, 0.66, 32.25], [2.3, 3.0, 31.04], [5.04, 0.71, 31.35], [5.06, 0.26, 29.81], [2.47, 3.76, 29.63], [1.37, 4.99, 29.47], [3.94, 4.5, 29.58], [4.71, 1.47, 28.84], [2.3, 2.9, 28.25], [2.93, 0.77, 27.03], [0.25, 3.0, 27.25], [0.9, 1.02, 26.47], [3.7, 2.28, 25.7]], "relaxed_positions_A": [[0.25, 2.74, 7.48], [3.38, 5.14, 7.66], [1.88, 1.29, 8.58], [4.48, 3.94, 8.53], [0.67, 5.08, 9.27], [3.16, 2.97, 9.62], [0.49, 2.45, 10.08], [3.1, 0.41, 10.35], [1.69, 4.16, 11.16], [4.28, 1.62, 11.17], [0.29, 0.4, 11.97], [2.93, 2.41, 12.38], [0.17, 3.02, 12.59], [2.78, 5.01, 13.01], [1.39, 1.28, 13.79], [3.96, 3.79, 13.79], [0.0, 5.01, 14.58], [2.63, 3.07, 15.07], [4.99, 2.39, 15.16], [2.47, 0.46, 15.66], [1.08, 4.18, 16.44], [3.65, 1.68, 16.44], [4.84, 0.46, 17.22], [2.32, 2.39, 17.72], [4.68, 3.07, 17.8], [2.16, 5.01, 18.3], [0.77, 1.28, 19.08], [3.34, 3.79, 19.08], [4.53, 5.01, 19.87], [2.01, 3.06, 20.34], [4.38, 2.39, 20.48], [1.88, 0.45, 20.92], [0.48, 4.17, 21.73], [3.04, 1.65, 21.73], [4.22, 0.43, 22.54], [1.7, 2.43, 22.95], [4.09, 3.05, 23.15], [1.64, 5.1, 23.53], [0.18, 1.3, 24.34], [2.71, 3.79, 24.37], [3.72, 5.05, 25.35], [1.2, 3.28, 25.37], [3.53, 2.57, 48.56], [0.96, 1.29, 48.56], [0.21, 2.96, 47.64], [2.78, 0.89, 47.65], [2.14, 2.49, 46.14], [4.7, 1.37, 46.14], [5.02, 0.18, 45.1], [2.45, 3.67, 45.1], [1.34, 4.9, 45.36], [3.91, 4.42, 45.36], [4.95, 0.68, 43.56], [2.38, 3.18, 43.56], [2.55, 0.7, 42.56], [-0.02, 3.15, 42.56], [1.2, 1.88, 41.26], [3.77, 1.96, 41.26], [3.77, 4.69, 41.24], [1.2, 4.62, 41.24], [-0.02, 0.41, 39.94], [2.55, 3.43, 39.94], [2.26, 0.14, 38.82], [4.83, 3.71, 38.82], [4.96, 2.93, 37.42], [2.39, 0.92, 37.42], [1.25, 2.12, 37.42], [3.82, 1.73, 37.42], [4.83, 3.71, 36.02], [2.26, 0.14, 36.02], [2.55, 3.43, 34.9], [-0.02, 0.42, 34.9], [1.2, 4.62, 33.6], [3.77, 4.69, 33.6], [3.77, 1.96, 33.58], [1.2, 1.89, 33.59], [-0.02, 3.15, 32.28], [2.55, 0.7, 32.28], [2.3, 3.03, 31.09], [5.01, 0.73, 31.41], [5.03, 0.29, 29.86], [2.45, 3.78, 29.68], [1.33, 5.01, 29.54], [3.91, 4.55, 29.62], [4.69, 1.51, 28.9], [2.28, 2.92, 28.31], [2.91, 0.78, 27.1], [0.23, 3.02, 27.29], [0.87, 1.02, 26.56], [3.66, 2.28, 25.76]], "largest_force_eV_per_A": 0.073}, "notes_on_the_results": {"warnings": ["GdTaO₄'s bare levels, and so the dipole, are those of its partly filled plane, and may be far from a real surface's. So may the line-up, where the crystals hardly bond.", "Bi₂SiO₅'s bare levels, and so the dipole, are those of its partly filled plane, and may be far from a real surface's. So may the line-up, where the crystals hardly bond.", "Alone, the slab of Bi₂SiO₅ has rearranged, moving an atom of Bi by 2.1 Å. Its bare levels are that slab's, and the work is measured against it.", "In the joined cell, through much of the slab of Bi₂SiO₅, some distances between neighbours have changed by about 0.4 Å beyond any strain, so it may no longer have the structure that is named.", "The joined cell is the search's own, and wasn't started again from the lower bare film, so it may not be the lowest. A lower one would have a higher work, and could have another line-up and dipole.", "The comparison with measurements had each search's own bare slabs and joined cell, so it doesn't test a work that is found this way.", "The comparison with measurements had no search of the whole zone, and took every spin–orbit shift from r²SCAN, so it doesn't test how the edges of Bi₂SiO₅ are found here."], "why_null": "Values of bare_ionisation_energy_eV, bare_electron_affinity_eV and interface_dipole_eV that aren't known to be sound are left out."}, "run_times": ["structure search with the learned potential PET-MAD and D3 (90 atoms): 164 s on 16 vCPUs (AMD EPYC).", "r²SCAN+rVV10 potentials and edges of a bulk crystal in our DFT code (12 atoms): 5 s on 16 vCPUs (AMD EPYC).", "HSE06 band edges of a bulk crystal in our DFT code (12 atoms): 31 s on 16 vCPUs (AMD EPYC).", "r²SCAN+rVV10 potentials and edges of a bulk crystal in our DFT code (16 atoms): 6 s on 16 vCPUs (AMD EPYC).", "HSE06 band edges of a bulk crystal in our DFT code (16 atoms): 21 s on 16 vCPUs (AMD EPYC).", "r²SCAN+rVV10 relaxation of a slab in our DFT code, 2 runs (42 to 90 atoms): 70 to 759 s each on 16 vCPUs (AMD EPYC, Intel Xeon).", "r²SCAN+rVV10 single point of a slab in our DFT code, 2 runs (42 to 90 atoms): 25 to 168 s each on 16 vCPUs (AMD EPYC).", "r²SCAN+rVV10 relaxation of a slab in our DFT code (48 atoms): 38 s on 16 vCPUs (AMD EPYC).", "r²SCAN+rVV10 single point of a slab in our DFT code (48 atoms): 35 s on 16 vCPUs (Intel Xeon).", "r²SCAN+rVV10 relaxation of the film that starts from the table's slab in our DFT code (48 atoms): 91 s on 16 vCPUs (Intel Xeon).", "r²SCAN+rVV10 single point of the film that starts from the table's slab in our DFT code (48 atoms): 32 s on 16 vCPUs (Intel Xeon).", "HSE06 band edges of GdTaO₄, at listed points and over the zone, in our DFT code (12 atoms): 15 s on 16 vCPUs (AMD EPYC).", "HSE06 band edges of Bi₂SiO₅, at listed points and over the zone, in our DFT code (16 atoms): 19 s on 16 vCPUs (AMD EPYC).", "HSE06 band edges of Bi₂SiO₅ over the zone, without and with spin–orbit coupling, each started from r²SCAN, in our DFT code (16 atoms): 125 s on 16 vCPUs (Intel Xeon)."]}